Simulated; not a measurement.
{"series": "On InF₃(01-12), one In atom takes one CH₃CN after another", "what_changes": "their number", "about": "These values are gathered from the members' own records, and the series may have further members that aren't given here. A pair of members is compared in the methods that have both. The methods disagree on it if two put it in opposite orders, each by more than any stated margin, and it's otherwise too close to tell if one is within that margin. Signs are counted likewise. A percentage is null where the mean size is within the margin. Agreement between methods doesn't show that they're right.", "quantities": [{"quantity": "the energy to take up the last ligand, in eV", "methods_and_checks": ["A model of a step in thermal atomic layer etching. Materials and reagents are varied systematically, so this pair needn't be a known or workable etch. Each value is the energy of its equation's right side less the left, so a large positive one is a very unfavourable step. What isn't in square brackets is a gas. Each gas is the one written molecule, though some would condense or form dimers, as those of Al and Ga do strongly. Plane-wave PAW DFT, with no zero-point terms. Learned potentials proposed the structures, r²SCAN+rVV10 converged them, and any other method is a single point on those. RPBE has no dispersion term, so can put a state that dispersion binds, as it does a large adsorbed molecule, far too high. This sort of step hasn't been checked against measurements on surfaces. With two or more ligands on the atom, one search alone can miss a far lower form. "], "members": [{"member": "1", "note": "[surface] + CH₃CN → [In with 1 CH₃CN]. With 1 CH₃CN, 1 of the surface's own F has gone to a new site, and that state's energy includes this, on which the methods can differ much.", "r²SCAN+rVV10": -0.88, "HSE06-D3(BJ)": -0.83, "rev-vdW-DF2": -0.8, "RPBE": -0.31, "ωB97M-V": -0.82}, {"member": "2", "note": "[In with 1 CH₃CN] + CH₃CN → [In with 2 CH₃CN]. With 1 CH₃CN, 1 of the surface's own F has gone to a new site, and that state's energy includes this, on which the methods can differ much. With 2 CH₃CN, 2 of the surface's own F have gone to new sites, and that state's energy includes this, on which the methods can differ much. By a learned potential, the surface with 2 CH₃CN on its In atom is metastable by about 0.9 eV. Its own record lists a doubt.", "r²SCAN+rVV10": -0.22, "HSE06-D3(BJ)": -0.26, "rev-vdW-DF2": -0.24, "RPBE": 0.05, "ωB97M-V": -0.16}], "agreement": {"margin": 0.03, "all methods but RPBE": {"on_each_member's_sign": {"agree": 2, "disagree": 0}, "on_each_pair's_order": {"agree": 1, "disagree": 0}}, "all methods": {"on_each_member's_sign": {"agree": 1, "disagree": 1}, "on_each_pair's_order": {"agree": 1, "disagree": 0}}, "HSE06-D3(BJ) against r²SCAN+rVV10": {"on_each_member's_sign": {"agree": 2, "disagree": 0}, "on_each_pair's_order": {"agree": 1, "disagree": 0}, "mean_difference": 0.005, "mean_absolute_difference_as_percent_of_the_mean_size": 8.2, "mean_absolute_difference_in_changes_between_members_as_percent_of_their_mean_size": 13.6}, "rev-vdW-DF2 against r²SCAN+rVV10": {"on_each_member's_sign": {"agree": 2, "disagree": 0}, "on_each_pair's_order": {"agree": 1, "disagree": 0}, "mean_difference": 0.03, "mean_absolute_difference_as_percent_of_the_mean_size": 9.1, "mean_absolute_difference_in_changes_between_members_as_percent_of_their_mean_size": 15.2}, "ωB97M-V against r²SCAN+rVV10": {"on_each_member's_sign": {"agree": 2, "disagree": 0}, "on_each_pair's_order": {"agree": 1, "disagree": 0}, "mean_difference": 0.06, "mean_absolute_difference_as_percent_of_the_mean_size": 10.9, "mean_absolute_difference_in_changes_between_members_as_percent_of_their_mean_size": 0.0}, "RPBE against r²SCAN+rVV10": {"on_each_member's_sign": {"agree": 1, "disagree": 1}, "on_each_pair's_order": {"agree": 1, "disagree": 0}, "mean_difference": 0.42, "mean_absolute_difference_as_percent_of_the_mean_size": 76.4, "mean_absolute_difference_in_changes_between_members_as_percent_of_their_mean_size": 45.5}}}, {"quantity": "the energy for the atom to leave with its ligands, in eV", "methods_and_checks": ["A model of a step in thermal atomic layer etching. Materials and reagents are varied systematically, so this pair needn't be a known or workable etch. Each value is the energy of its equation's right side less the left, so a large positive one is a very unfavourable step. What isn't in square brackets is a gas. Each gas is the one written molecule, though some would condense or form dimers, as those of Al and Ga do strongly. Plane-wave PAW DFT, with no zero-point terms. Learned potentials proposed the structures, r²SCAN+rVV10 converged them, and any other method is a single point on those. RPBE has no dispersion term, so can put a state that dispersion binds, as it does a large adsorbed molecule, far too high. This sort of step hasn't been checked against measurements on surfaces. With two or more ligands on the atom, one search alone can miss a far lower form. "], "members": [{"member": "1", "note": "[In with 1 CH₃CN] → [vacancy] + InF₃(CH₃CN). With 1 CH₃CN, 1 of the surface's own F has gone to a new site, and that state's energy includes this, on which the methods can differ much.", "r²SCAN+rVV10": 4.54, "HSE06-D3(BJ)": 4.11, "rev-vdW-DF2": 3.61, "RPBE": 1.97, "ωB97M-V": 4.34}, {"member": "2", "note": "[In with 2 CH₃CN] → [vacancy] + InF₃(CH₃CN)₂. With 2 CH₃CN, 2 of the surface's own F have gone to new sites, and that state's energy includes this, on which the methods can differ much. By a learned potential, the surface with 2 CH₃CN on its In atom is metastable by about 0.9 eV. Its own record lists a doubt.", "r²SCAN+rVV10": 4.1, "HSE06-D3(BJ)": 3.78, "rev-vdW-DF2": 3.32, "RPBE": 1.58, "ωB97M-V": 3.88}], "agreement": {"margin": 0.03, "all methods but RPBE": {"on_each_member's_sign": {"agree": 2, "disagree": 0}, "on_each_pair's_order": {"agree": 1, "disagree": 0}}, "all methods": {"on_each_member's_sign": {"agree": 2, "disagree": 0}, "on_each_pair's_order": {"agree": 1, "disagree": 0}}, "HSE06-D3(BJ) against r²SCAN+rVV10": {"on_each_member's_sign": {"agree": 2, "disagree": 0}, "on_each_pair's_order": {"agree": 1, "disagree": 0}, "mean_difference": -0.375, "mean_absolute_difference_as_percent_of_the_mean_size": 8.7, "mean_absolute_difference_in_changes_between_members_as_percent_of_their_mean_size": 25.0}, "rev-vdW-DF2 against r²SCAN+rVV10": {"on_each_member's_sign": {"agree": 2, "disagree": 0}, "on_each_pair's_order": {"agree": 1, "disagree": 0}, "mean_difference": -0.855, "mean_absolute_difference_as_percent_of_the_mean_size": 19.8, "mean_absolute_difference_in_changes_between_members_as_percent_of_their_mean_size": 34.1}, "ωB97M-V against r²SCAN+rVV10": {"on_each_member's_sign": {"agree": 2, "disagree": 0}, "on_each_pair's_order": {"agree": 1, "disagree": 0}, "mean_difference": -0.21, "mean_absolute_difference_as_percent_of_the_mean_size": 4.9, "mean_absolute_difference_in_changes_between_members_as_percent_of_their_mean_size": 4.5}, "RPBE against r²SCAN+rVV10": {"on_each_member's_sign": {"agree": 2, "disagree": 0}, "on_each_pair's_order": {"agree": 1, "disagree": 0}, "mean_difference": -2.54, "mean_absolute_difference_as_percent_of_the_mean_size": 58.9, "mean_absolute_difference_in_changes_between_members_as_percent_of_their_mean_size": 11.4}}}, {"quantity": "the energy of the whole removal from this site, in eV", "methods_and_checks": ["A model of a step in thermal atomic layer etching. Materials and reagents are varied systematically, so this pair needn't be a known or workable etch. Each value is the energy of its equation's right side less the left, so a large positive one is a very unfavourable step. What isn't in square brackets is a gas. Each gas is the one written molecule, though some would condense or form dimers, as those of Al and Ga do strongly. Plane-wave PAW DFT, with no zero-point terms. Learned potentials proposed the structures, r²SCAN+rVV10 converged them, and any other method is a single point on those. RPBE has no dispersion term, so can put a state that dispersion binds, as it does a large adsorbed molecule, far too high. This sort of step hasn't been checked against measurements on surfaces. With two or more ligands on the atom, one search alone can miss a far lower form. "], "members": [{"member": "1", "note": "[surface] + CH₃CN → [vacancy] + InF₃(CH₃CN).", "r²SCAN+rVV10": 3.67, "HSE06-D3(BJ)": 3.27, "rev-vdW-DF2": 2.81, "RPBE": 1.66, "ωB97M-V": 3.52}, {"member": "2", "note": "[surface] + 2 CH₃CN → [vacancy] + InF₃(CH₃CN)₂. Its own record lists a doubt.", "r²SCAN+rVV10": 3.01, "HSE06-D3(BJ)": 2.69, "rev-vdW-DF2": 2.28, "RPBE": 1.32, "ωB97M-V": 2.89}], "agreement": {"margin": 0.03, "all methods but RPBE": {"on_each_member's_sign": {"agree": 2, "disagree": 0}, "on_each_pair's_order": {"agree": 1, "disagree": 0}}, "all methods": {"on_each_member's_sign": {"agree": 2, "disagree": 0}, "on_each_pair's_order": {"agree": 1, "disagree": 0}}, "HSE06-D3(BJ) against r²SCAN+rVV10": {"on_each_member's_sign": {"agree": 2, "disagree": 0}, "on_each_pair's_order": {"agree": 1, "disagree": 0}, "mean_difference": -0.36, "mean_absolute_difference_as_percent_of_the_mean_size": 10.8, "mean_absolute_difference_in_changes_between_members_as_percent_of_their_mean_size": 12.1}, "rev-vdW-DF2 against r²SCAN+rVV10": {"on_each_member's_sign": {"agree": 2, "disagree": 0}, "on_each_pair's_order": {"agree": 1, "disagree": 0}, "mean_difference": -0.795, "mean_absolute_difference_as_percent_of_the_mean_size": 23.8, "mean_absolute_difference_in_changes_between_members_as_percent_of_their_mean_size": 19.7}, "ωB97M-V against r²SCAN+rVV10": {"on_each_member's_sign": {"agree": 2, "disagree": 0}, "on_each_pair's_order": {"agree": 1, "disagree": 0}, "mean_difference": -0.135, "mean_absolute_difference_as_percent_of_the_mean_size": 4.0, "mean_absolute_difference_in_changes_between_members_as_percent_of_their_mean_size": 4.5}, "RPBE against r²SCAN+rVV10": {"on_each_member's_sign": {"agree": 2, "disagree": 0}, "on_each_pair's_order": {"agree": 1, "disagree": 0}, "mean_difference": -1.85, "mean_absolute_difference_as_percent_of_the_mean_size": 55.4, "mean_absolute_difference_in_changes_between_members_as_percent_of_their_mean_size": 48.5}}}, {"quantity": "the energy of the whole removal from the bulk crystal, in eV", "methods_and_checks": ["A model of a step in thermal atomic layer etching. Materials and reagents are varied systematically, so this pair needn't be a known or workable etch. Each value is the energy of its equation's right side less the left, so a large positive one is a very unfavourable step. What isn't in square brackets is a gas. Each gas is the one written molecule, though some would condense or form dimers, as those of Al and Ga do strongly. Plane-wave PAW DFT, with no zero-point terms. Learned potentials proposed the structures, r²SCAN+rVV10 converged them, and any other method is a single point on those. RPBE has no dispersion term, so can put a state that dispersion binds, as it does a large adsorbed molecule, far too high. This sort of step hasn't been checked against measurements on surfaces. With two or more ligands on the atom, one search alone can miss a far lower form. "], "members": [{"member": "1", "note": "[In's share of the crystal] + CH₃CN → InF₃(CH₃CN).", "r²SCAN+rVV10": 2.48, "HSE06-D3(BJ)": 2.19, "rev-vdW-DF2": 1.9, "RPBE": 1.11, "ωB97M-V": 2.35}, {"member": "2", "note": "[In's share of the crystal] + 2 CH₃CN → InF₃(CH₃CN)₂. Its own record lists a doubt.", "r²SCAN+rVV10": 1.82, "HSE06-D3(BJ)": 1.61, "rev-vdW-DF2": 1.37, "RPBE": 0.78, "ωB97M-V": 1.73}], "agreement": {"margin": 0.03, "all methods but RPBE": {"on_each_member's_sign": {"agree": 2, "disagree": 0}, "on_each_pair's_order": {"agree": 1, "disagree": 0}}, "all methods": {"on_each_member's_sign": {"agree": 2, "disagree": 0}, "on_each_pair's_order": {"agree": 1, "disagree": 0}}, "HSE06-D3(BJ) against r²SCAN+rVV10": {"on_each_member's_sign": {"agree": 2, "disagree": 0}, "on_each_pair's_order": {"agree": 1, "disagree": 0}, "mean_difference": -0.25, "mean_absolute_difference_as_percent_of_the_mean_size": 11.6, "mean_absolute_difference_in_changes_between_members_as_percent_of_their_mean_size": 12.1}, "rev-vdW-DF2 against r²SCAN+rVV10": {"on_each_member's_sign": {"agree": 2, "disagree": 0}, "on_each_pair's_order": {"agree": 1, "disagree": 0}, "mean_difference": -0.515, "mean_absolute_difference_as_percent_of_the_mean_size": 24.0, "mean_absolute_difference_in_changes_between_members_as_percent_of_their_mean_size": 19.7}, "ωB97M-V against r²SCAN+rVV10": {"on_each_member's_sign": {"agree": 2, "disagree": 0}, "on_each_pair's_order": {"agree": 1, "disagree": 0}, "mean_difference": -0.11, "mean_absolute_difference_as_percent_of_the_mean_size": 5.1, "mean_absolute_difference_in_changes_between_members_as_percent_of_their_mean_size": 6.1}, "RPBE against r²SCAN+rVV10": {"on_each_member's_sign": {"agree": 2, "disagree": 0}, "on_each_pair's_order": {"agree": 1, "disagree": 0}, "mean_difference": -1.21, "mean_absolute_difference_as_percent_of_the_mean_size": 56.0, "mean_absolute_difference_in_changes_between_members_as_percent_of_their_mean_size": 50.0}}}]}